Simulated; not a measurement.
{"title": "Ordered monolayers of R–NH₂ (R = octadecyl) on bare Ta(110)", "method": "Plane-wave PAW DFT in VASP 6.6.1, at 0 K with no vibrations. rev-vdW-DF2 relaxed the structures, and r²SCAN+rVV10, optB88-vdW and BEEF-vdW are single points on those. The three vdW-DFs use VASP's recommended PAW datasets at 500 eV, and r²SCAN+rVV10 harder ones at 600 eV. The single points have real-space projectors, a dipole correction and on a metal a finer mesh of k-points than the relaxations. Smearing is Gaussian, of 0.15 eV on a metal and otherwise 0.03, and energies are extrapolated to none. At each density, rigid molecules with extended chains were packed from random starts, the learned potential PET-MAD-S with D3 relaxed and varied the best of those, and DFT relaxed the lowest few. The free molecule is the lowest of up to four conformers, with its chain extended.", "known_errors": "This kind of calculation missed our marks against measured monolayers, each of which was compared at its measured density, or else at the one with the lowest energy per molecule. For 33 layers the change of work function was off by 0.5 to 0.6 eV (69 to 87%, by the functional), mostly too negative, which is about as poor as guessing one value. Only 8 of those were measured from a clean face, and there rev-vdW-DF2 was off by 0.4 eV (56%). The tilts of 22 were off by 23° (109%), mostly too large. The thicknesses of 13 were off by 18%, and the densities of 18 by 19%, both mostly too small. The energies are unchecked. A second, harder search of 55 random layers found a packing over 0.1 eV lower for 3 of them, by up to 0.3 eV (16%). It moved their changes of work function, which depend strongly on the packing, by about 0.14 eV (12%) on average, and by up to 1.6 eV. Finer k-points moved 16 layers' energies by at most 0.02 eV (0.3% on average). The layer is a perfect crystal with at most three molecules in its cell, on a flat face. So small a cell can space the heads unevenly, which overstates a layer's crowding. A real layer has disordered chains, domains and pinholes, and may rebuild the face, as thiolates do on Cu, Ag and Au by binding adatoms. The search started from the stated form of the head, with acidic protons free to move, so another form may be lower. No barrier to forming the layer, or to its falling apart, was calculated. The energies leave out the entropy that a gas loses on binding, and any solvent, so they don't by themselves say which density forms. ", "face": {"name": "bare Ta(110)", "made": "The slab was cut from the bulk crystal, with 4 atomic layers. The lowest 2 are held at the bulk's places. It keeps the lattice constants of r²SCAN+rVV10, and was relaxed again in each layer's own cell."}, "molecule": {"formula": "C₁₈H₃₉N", "smiles": "NCCCCCCCCCCCCCCCCCC", "R": "octadecyl"}, "equation": "R–NH₂ → RNH₂*", "notation": "* marks what is on the face, and a negative energy is downhill from the clean face and the gas. A tilt is from the face's normal, and the thickness runs from the clean face's highest atom to each molecule's highest, both other than H, and is averaged over the cell's molecules. The change of work function is that of the vacuum level over the face, against that under the slab.", "layers": [{"molecules_per_nm²": 5.21, "area_per_molecule_Å²": 19.2, "molecules_in_the_cell": 2, "k_points": "5×9", "energy_of_the_equation_per_molecule_eV": {"rev-vdW-DF2": -2.38, "r²SCAN+rVV10": -2.46, "optB88-vdW": -3.01, "BEEF-vdW": -1.84}, "energy_per_area_in_rev-vdW-DF2_eV_per_nm²": -12.4, "change_of_work_function_eV": {"rev-vdW-DF2": -3.04, "r²SCAN+rVV10": -3.25, "optB88-vdW": -3.04, "BEEF-vdW": -3.04}, "work_function_of_the_clean_slab_eV": {"rev-vdW-DF2": 5.01, "r²SCAN+rVV10": 5.0, "optB88-vdW": 4.99, "BEEF-vdW": 5.01}, "tilt_of_each_tail_degrees": [24, 23], "thickness_Å": 23.6, "gauche_bonds_within_the_cell's_tails": 0, "each_molecule's_bonds_to_the_face_Å": ["N–Ta 2.37", "N–Ta 2.34"], "packings_relaxed_with_the_potential": 80, "DFT's_other_packings_above_it_eV_per_molecule": [0.0, 0.02]}, {"molecules_per_nm²": 4.35, "area_per_molecule_Å²": 23.0, "molecules_in_the_cell": 1, "k_points": "8×10", "energy_of_the_equation_per_molecule_eV": {"rev-vdW-DF2": -2.35, "r²SCAN+rVV10": -2.4, "optB88-vdW": -2.95, "BEEF-vdW": -2.03}, "energy_per_area_in_rev-vdW-DF2_eV_per_nm²": -10.2, "change_of_work_function_eV": {"rev-vdW-DF2": -2.78, "r²SCAN+rVV10": -2.99, "optB88-vdW": -2.79, "BEEF-vdW": -2.77}, "work_function_of_the_clean_slab_eV": {"rev-vdW-DF2": 5.04, "r²SCAN+rVV10": 5.01, "optB88-vdW": 4.99, "BEEF-vdW": 5.01}, "tilt_of_each_tail_degrees": [36], "thickness_Å": 21.3, "gauche_bonds_within_the_cell's_tails": 0, "each_molecule's_bonds_to_the_face_Å": ["N–Ta 2.35"], "packings_relaxed_with_the_potential": 70, "DFT's_other_packings_above_it_eV_per_molecule": [0.04, 0.05]}, {"molecules_per_nm²": 3.72, "area_per_molecule_Å²": 26.8, "molecules_in_the_cell": 2, "k_points": "4×8", "energy_of_the_equation_per_molecule_eV": {"rev-vdW-DF2": -2.53, "r²SCAN+rVV10": -2.65, "optB88-vdW": -3.15, "BEEF-vdW": -1.91}, "energy_per_area_in_rev-vdW-DF2_eV_per_nm²": -9.4, "change_of_work_function_eV": {"rev-vdW-DF2": -2.57, "r²SCAN+rVV10": -2.74, "optB88-vdW": -2.57, "BEEF-vdW": -2.56}, "work_function_of_the_clean_slab_eV": {"rev-vdW-DF2": 5.05, "r²SCAN+rVV10": 5.01, "optB88-vdW": 4.99, "BEEF-vdW": 5.01}, "tilt_of_each_tail_degrees": [50, 50], "thickness_Å": 17.1, "gauche_bonds_within_the_cell's_tails": 0, "each_molecule's_bonds_to_the_face_Å": ["N–Ta 2.34", "N–Ta 2.32"], "packings_relaxed_with_the_potential": 78, "DFT's_other_packings_above_it_eV_per_molecule": [0.03, 0.15]}], "between_the_densities": {"molecules_per_nm²_with_the_lowest_energy_per_molecule": {"rev-vdW-DF2": 3.72, "r²SCAN+rVV10": 3.72, "optB88-vdW": 3.72, "BEEF-vdW": 4.35}, "one_density_is_within_0.05_eV_of_the_lowest_in_every_method": false, "energy_of_each_added_molecule_eV": {"from 3.72 to 4.35 per nm²": {"rev-vdW-DF2": -1.3, "r²SCAN+rVV10": -0.9, "optB88-vdW": -1.7, "BEEF-vdW": -2.7}, "from 4.35 to 5.21 per nm²": {"rev-vdW-DF2": -2.5, "r²SCAN+rVV10": -2.8, "optB88-vdW": -3.3, "BEEF-vdW": -0.9}}, "note": "An added molecule's energy is a small difference between two layers, which magnifies their errors several times."}, "structure_of_one_layer": {"molecules_per_nm²": 4.35, "cell_Å": [[4.754, 2.689, 0.0], [-3.803, 2.689, 0.0], [0.0, 0.0, 54.0]], "atoms_Å": ["Ta 0.95 1.34 1.00 held", "Ta 1.90 2.69 3.33 held", "Ta -1.90 1.35 5.66", "Ta -0.96 2.68 8.13", "Ta 0.00 4.03 1.00 held", "Ta 0.00 0.00 3.33 held", "Ta 0.95 1.35 5.66", "Ta 1.90 2.71 7.87", "Ta -1.90 1.34 1.00 held", "Ta -0.95 2.69 3.33 held", "Ta -0.01 4.02 5.67", "Ta -0.02 -0.01 7.85", "N -1.06 2.72 10.47", "C -0.04 3.42 11.27", "C -0.36 3.60 12.75", "C 0.72 4.44 13.44", "C 0.42 4.80 14.89", "C 1.51 5.67 15.53", "C 1.20 6.09 16.96", "C 2.30 6.96 17.58", "C 1.99 7.40 19.01", "C 3.09 8.26 19.64", "C 2.77 8.71 21.06", "C 3.87 9.58 21.68", "C 3.56 10.03 23.11", "C 4.66 10.88 23.73", "C 4.35 11.33 25.17", "C 5.46 12.18 25.78", "C 5.18 12.62 27.22", "C 6.28 13.51 27.80", "C 6.00 13.96 29.23", "H -1.15 1.73 10.73", "H -1.98 3.15 10.58", "H 0.11 4.41 10.80", "H 0.92 2.89 11.13", "H -1.35 4.11 12.85", "H -0.47 2.62 13.26", "H 0.86 5.38 12.86", "H 1.69 3.91 13.38", "H 0.28 3.88 15.49", "H -0.55 5.34 14.94", "H 1.66 6.57 14.90", "H 2.47 5.12 15.50", "H 1.04 5.19 17.59", "H 0.24 6.65 16.98", "H 2.46 7.85 16.95", "H 3.25 6.40 17.57", "H 1.03 7.96 19.03", "H 1.82 6.51 19.65", "H 4.04 7.70 19.63", "H 3.26 9.15 19.00", "H 1.82 9.27 21.07", "H 2.60 7.82 21.70", "H 4.83 9.02 21.68", "H 4.04 10.47 21.05", "H 3.38 9.14 23.74", "H 2.60 10.59 23.12", "H 4.83 11.78 23.10", "H 5.61 10.32 23.72", "H 4.18 10.43 25.80", "H 3.40 11.89 25.18", "H 6.41 11.63 25.74", "H 5.61 13.08 25.15", "H 5.05 11.72 27.86", "H 4.21 13.16 27.26", "H 7.24 12.96 27.76", "H 6.41 14.39 27.15", "H 5.89 13.09 29.91", "H 5.06 14.54 29.29", "H 6.81 14.59 29.63"]}, "run_times": ["rev-vdW-DF2 relaxation of a molecule in VASP, with the learned potential PET-MAD-S choosing the steps, 2 runs (58 atoms): 467 to 495 s each on 32 vCPUs (AMD EPYC).", "single points of a molecule in VASP, in rev-vdW-DF2, optB88-vdW, BEEF-vdW (58 atoms): 461 s on 32 vCPUs (AMD EPYC).", "single points of a molecule in VASP, in r²SCAN+rVV10 (58 atoms): 605 s on 32 vCPUs (AMD EPYC).", "search over packings with the learned potential PET-MAD-S and D3, 2 runs (136 to 144 atoms): 759 to 835 s each on 32 vCPUs (AMD EPYC).", "rev-vdW-DF2 relaxation in VASP, with the learned potential PET-MAD-S choosing the steps, 9 runs (70 to 144 atoms): 2,022 to 7,332 s each on 32 vCPUs (AMD EPYC, Intel Xeon).", "rev-vdW-DF2 relaxation in VASP, with the learned potential PET-MAD-S choosing the steps, 9 runs (12 to 28 atoms): 751 to 2,420 s each on 16 vCPUs (AMD EPYC, Intel Xeon).", "single points in VASP, in rev-vdW-DF2, optB88-vdW, BEEF-vdW, 6 runs (70 to 144 atoms): 2,978 to 6,716 s each on 32 vCPUs (AMD EPYC, Intel Xeon).", "single points in VASP, in rev-vdW-DF2, optB88-vdW, BEEF-vdW, 6 runs (12 to 28 atoms): 3,266 to 8,278 s each on 16 vCPUs (AMD EPYC).", "single points in VASP, in r²SCAN+rVV10, 6 runs (12 to 144 atoms): 2,984 to 9,254 s each on 32 vCPUs (AMD EPYC, Intel Xeon).", "single points in VASP, in rev-vdW-DF2, with spin, 3 runs (70 to 144 atoms): 938 to 2,685 s each on 32 vCPUs (AMD EPYC).", "search over packings with the learned potential PET-MAD-S and D3 (70 atoms): 391 s on 16 vCPUs (AMD EPYC)."]}